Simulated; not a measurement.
{"material": "amorphous Al₄₁Si₃₈Y₂₁ oxide", "family": "silicate, aluminate and oxynitride glasses", "design": {"Al": 41, "Mg": 0, "Sr": 0, "La": 0, "Y": 21, "Sc": 0, "Ta": 0, "Ti": 0, "nitrogen": 0}, "nominal_atomic_percent": {"Al": 15.24, "Si": 14.13, "Y": 7.81, "O": 62.83}, "method": "One small cell of this glass, which a learned potential quenched from the melt. r²SCAN in the DFT code relaxed the atoms without spin, in a cell whose volume the potential had set, and HSE06 was run on the result. A gap lies between a cell's highest filled and lowest empty levels at Γ, so tail and defect states count. The formation energy is from the elements' crystals and O₂ and N₂ molecules, with no correction. The quench is many orders of magnitude faster than any real melt's, and the glass has no hydrogen or pores, so a deposited film may be denser or lighter. This composition may crystallise or unmix when it is really melted.", "check_against_measurements": "None of these values has been checked against measurements.", "atoms_in_the_cell": {"Al": 12, "O": 49, "Si": 11, "Y": 6}, "shows_crystalline_order": false, "formation_energy_ev_per_atom": -3.2, "r2scan_gap_ev": 4.689, "hse06_gap_ev": 5.787, "relaxation": {"converged": true, "steps": 8, "energy_change_ev": -0.081, "largest_force_left_ev_per_angstrom": 0.021}, "structure_from_the_learned_potential": {"cubic_cell_side_angstrom": 10.116, "positions_angstrom": {"Al": [[3.738, 5.651, 4.038], [6.136, 8.951, 8.691], [0.006, 2.801, 3.151], [5.092, 2.951, 6.986], [7.556, 1.333, 2.557], [8.673, 9.298, 0.411], [2.089, 7.124, 6.655], [7.922, 4.035, 8.687], [4.903, 9.672, 3.469], [9.639, 5.519, 5.08], [9.285, 6.758, 2.118], [1.043, 5.19, 9.504]], "O": [[6.796, 0.366, 8.238], [6.948, 3.028, 2.467], [4.77, 9.058, 9.809], [0.58, 6.313, 1.072], [8.3, 0.789, 1.078], [3.945, 3.287, 8.296], [5.154, 6.506, 0.423], [0.83, 1.038, 5.267], [4.429, 1.788, 5.867], [2.876, 7.808, 0.877], [7.659, 8.326, 9.394], [2.871, 8.594, 7.319], [1.361, 2.112, 2.391], [9.23, 7.084, 6.142], [9.824, 6.817, 3.825], [1.42, 3.386, 9.252], [8.431, 1.216, 6.323], [9.386, 5.024, 9.139], [7.356, 5.408, 7.571], [6.158, 0.753, 3.383], [1.777, 3.189, 6.7], [3.38, 0.536, 3.333], [8.087, 5.531, 2.134], [5.587, 4.21, 5.821], [8.802, 2.336, 8.704], [5.022, 8.436, 2.304], [8.121, 4.734, 5.194], [1.264, 6.611, 8.315], [9.053, 9.343, 4.723], [9.353, 3.333, 1.63], [7.058, 4.066, 0.141], [1.24, 5.609, 5.865], [4.896, 4.903, 2.974], [0.039, 9.646, 9.579], [1.309, 8.277, 5.422], [8.901, 8.344, 1.778], [6.258, 6.662, 5.342], [6.72, 2.857, 7.689], [0.385, 3.932, 4.428], [4.682, 8.952, 5.057], [3.065, 4.073, 4.583], [5.596, 7.988, 7.38], [3.967, 2.549, 1.859], [2.299, 1.107, 8.083], [2.369, 0.677, 0.699], [2.498, 6.334, 3.016], [3.709, 6.622, 5.667], [8.91, 1.63, 3.752], [2.62, 5.214, 0.459]], "Si": [[7.865, 4.064, 1.579], [9.394, 0.776, 5.106], [2.18, 6.427, 1.463], [9.915, 8.026, 4.97], [6.838, 5.265, 5.994], [5.056, 7.623, 5.933], [7.724, 1.543, 7.741], [2.807, 1.428, 2.05], [4.597, 7.921, 0.863], [1.713, 4.11, 5.415], [2.414, 2.718, 8.13]], "Y": [[5.029, 2.838, 3.883], [2.257, 9.248, 9.265], [4.769, 4.441, 0.824], [0.215, 1.697, 0.167], [8.971, 6.962, 8.287], [2.776, 0.21, 5.9]]}}, "structure_relaxed_by_dft": {"cubic_cell_side_angstrom": 10.116, "positions_angstrom": {"Al": [[3.73, 5.671, 4.017], [6.165, 8.925, 8.699], [0.009, 2.777, 3.159], [5.092, 2.95, 6.979], [7.541, 1.336, 2.528], [8.654, 9.294, 0.428], [2.094, 7.133, 6.645], [7.941, 4.009, 8.704], [4.917, 9.656, 3.451], [9.645, 5.516, 5.073], [9.239, 6.821, 2.139], [1.074, 5.168, 9.472]], "O": [[6.855, 0.33, 8.231], [6.96, 3.05, 2.49], [4.788, 9.046, 9.808], [0.543, 6.437, 1.088], [8.296, 0.806, 1.049], [3.939, 3.299, 8.28], [5.128, 6.486, 0.411], [0.81, 1.035, 5.258], [4.426, 1.793, 5.863], [2.875, 7.811, 0.854], [7.668, 8.286, 9.423], [2.863, 8.605, 7.304], [1.358, 2.068, 2.415], [9.231, 7.056, 6.156], [9.809, 6.837, 3.838], [1.442, 3.362, 9.231], [8.41, 1.269, 6.301], [9.413, 4.995, 9.161], [7.383, 5.382, 7.573], [6.143, 0.765, 3.358], [1.792, 3.196, 6.682], [3.392, 0.53, 3.339], [8.096, 5.541, 2.122], [5.613, 4.204, 5.827], [8.82, 2.333, 8.687], [5.027, 8.412, 2.291], [8.125, 4.73, 5.174], [1.278, 6.602, 8.307], [9.012, 9.337, 4.782], [9.365, 3.328, 1.637], [7.073, 4.057, 0.156], [1.24, 5.611, 5.856], [4.899, 4.921, 2.965], [0.042, 9.633, 9.617], [1.293, 8.289, 5.429], [8.807, 8.406, 1.857], [6.282, 6.663, 5.351], [6.704, 2.841, 7.726], [0.389, 3.935, 4.42], [4.717, 8.949, 5.05], [3.069, 4.091, 4.565], [5.587, 7.974, 7.39], [3.945, 2.567, 1.868], [2.317, 1.095, 8.046], [2.381, 0.688, 0.695], [2.494, 6.372, 3.011], [3.724, 6.628, 5.658], [8.907, 1.598, 3.729], [2.561, 5.22, 0.495]], "Si": [[7.879, 4.07, 1.589], [9.375, 0.778, 5.107], [2.135, 6.467, 1.47], [9.892, 8.024, 5.003], [6.851, 5.264, 5.993], [5.078, 7.624, 5.93], [7.724, 1.547, 7.743], [2.816, 1.42, 2.058], [4.588, 7.909, 0.848], [1.723, 4.117, 5.402], [2.424, 2.704, 8.105]], "Y": [[5.023, 2.835, 3.874], [2.273, 9.243, 9.267], [4.741, 4.453, 0.816], [0.221, 1.672, 0.177], [8.985, 6.937, 8.306], [2.769, 0.195, 5.873]]}}, "run_times": ["a learned potential's quench at 7 K/ps in LAMMPS, 4 melts to a run, 4 runs (398 to 401 atoms): 4,666 to 4,752 s each on 4 vCPUs (AMD EPYC).", "a learned potential's quench of 6 small cells in LAMMPS (78 atoms): 250 s on 4 vCPUs (AMD EPYC).", "r²SCAN relaxation, 6 runs (78 atoms): 32 to 46 s each on 16 vCPUs (AMD EPYC, Intel Xeon).", "r²SCAN single point, 6 runs (78 atoms): 7 to 11 s each on 16 vCPUs (AMD EPYC).", "HSE06 single point, 6 runs (78 atoms): 10 to 34 s each on 16 vCPUs (AMD EPYC, Intel Xeon)."]}